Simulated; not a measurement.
{"formula": "RbAs2Se4", "space_group": "P-1", "property": "effective masses", "method": {"name": "r²SCAN+rVV10 without spin–orbit coupling or phonons, as the bare bands' conductivity masses, averaged over each edge's carriers at 300 K", "program": "The DFT code and BoltzTraP2 26.3.1", "known_error": "In our tests against HSE06 with spin–orbit coupling, r²SCAN's mean masses were 8% off for the electrons of 12 semiconductors and 13% off for the holes of nine, which were mostly too light."}, "notes": ["A carrier's mass is the harmonic mean over directions.", "The distance to the next band is the least at one k-point, among the states within 0.1 eV of the edge.", "Coordinates of k are in the reciprocal axes of the conventional cell.", "The remaining notes are on the crystal's structure and ground state.", "The gap in r²SCAN+rVV10 is typically 20 to 30% too narrow, by our tests."], "values": {"electron_mass_mₑ": 0.65, "electron_masses_by_direction_mₑ": {"at 10° from [1−11]": 0.37, "at 15° from [110]": 0.71, "at 20° from [1−1−1]": 2.0}, "electron_density_of_states_mass_mₑ": 1.1, "effective_density_of_conduction_states_at_300_K_per_cm3": 2.9e+19, "conduction_bottom_at": "near k = (0.35, 0.46, −0.39)", "distance_to_the_next_conduction_band_eV": 0.21, "hole_mass_mₑ": 1.1, "hole_masses_by_direction_mₑ": {"at 7° from b": 0.63, "at 22° from [101]": 1.4, "at 13° from [10−1]": 2.6}, "hole_density_of_states_mass_mₑ": 1.9, "effective_density_of_valence_states_at_300_K_per_cm3": 6.3e+19, "valence_top_at": "near k = (0.04, −0.01, 0.41)", "distance_to_the_next_valence_band_eV": 0.29}, "structure": {"cell": {"a": 6.579, "b": 6.474, "c": 9.414, "alpha": 87.33, "beta": 80.6, "gamma": 76.07}, "sites": [["Rb", "2i", 0.1709, 0.1775, 0.0663], ["As", "2i", 0.1849, 0.1478, 0.5487], ["As", "2i", 0.3996, 0.5886, 0.3279], ["Se", "2i", 0.0642, 0.677, 0.2392], ["Se", "2i", 0.1508, 0.7948, 0.6063], ["Se", "2i", 0.4113, 0.598, 0.9066], ["Se", "2i", 0.4821, 0.0876, 0.7173]], "relaxed_in": "r²SCAN+rVV10", "starting_structure": "a guess, made by putting other elements into another crystal's structure, and relaxing or resizing it with learned potentials"}, "ground_state": {"method": "r²SCAN+rVV10", "program": "dft", "energy_above_hull_meV_per_atom": 5, "magnetic_order": "none"}, "run_times": {"this_property": ["r²SCAN+rVV10 single point with band energies, 5 runs (14 atoms, 24 k-points): from 21 s (bands at 249 k-points) to 55 s (bands at 291 k-points) on 16 vCPUs (Intel Xeon), summing to 2.9 min.", "r²SCAN+rVV10 single point with band energies (14 atoms, 24 k-points, bands at 2 k-points): 15 s on 4 vCPUs (Intel Xeon).", "BoltzTraP2, band interpolation and Boltzmann transport (14 atoms, 6 bands, 582 irreducible k-points): 6 s on 4 vCPUs (Intel Xeon).", "Together these used 47 vCPU-minutes."]}}